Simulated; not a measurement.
{"series": "Adsorption of InMe3 on TiN(111)", "what_changes": "how the surface is ended", "about": "These values are gathered from the members' own records, and the series may have further members that aren't given here. A pair of members is compared in the methods that have both. The methods disagree on it if two put it in opposite orders, each by more than any stated margin, and it's otherwise too close to tell if one is within that margin. Signs are counted likewise. A percentage is null where the mean size is within the margin. Agreement between methods doesn't show that they're right.", "quantities": [{"quantity": "adsorption energy, in eV", "methods_and_checks": ["Plane-wave PAW DFT, with one adsorbate in a periodic slab's cell. A learned potential proposed the poses, r²SCAN+rVV10 relaxed the best, and the other functionals took its lowest structure, which they relaxed again on metals and left as it was elsewhere, so another form may be lower in them. Each value is for the lowest structure found in which the adsorbate stays whole, counted from the clean slab and the free adsorbate, and is negative for binding. A member that reacted in every start, or in effect in its lowest structure, is missing. Reactions weren't searched for and no barrier was calculated, so a member with no remark on a lower product may be only metastable too. Members can also differ in their cell, as each one's coverage shows, and unlike surfaces in their slab's thickness and in how fully they're ended."], "members": [{"member": "TiN(111), with a full layer of F in the places of the next N", "note": "1.1 per nm²; In partly bonded to the surface's F at 2.68 Å; its class is unchecked against measurements", "r²SCAN+rVV10": -0.53, "rev-vdW-DF2": -0.42, "vdW-DF2": -0.49}, {"member": "TiN(111), with a full layer of NH in the places of the next N", "note": "1.1 per nm²; In partly bonded to the surface's N at 2.55 Å; its class is unchecked against measurements", "r²SCAN+rVV10": -0.74, "rev-vdW-DF2": -0.56, "vdW-DF2": -0.55}, {"member": "TiN(111), with a full layer of O in the places of the next N", "note": "1.1 per nm²; In partly bonded to the surface's O at 2.59 Å; the search also met a lower product of a reaction, at -1.43 eV in r²SCAN+rVV10; its class is unchecked against measurements", "r²SCAN+rVV10": -0.67, "rev-vdW-DF2": -0.56, "vdW-DF2": -0.6}, {"member": "TiN(111), with a full layer of O in the places of the next N, and H on one O in three", "note": "1.1 per nm²; In bonded to the surface's O at 2.34 Å; its class is unchecked against measurements", "r²SCAN+rVV10": -1.28, "rev-vdW-DF2": -1.04, "vdW-DF2": -0.93}], "agreement": {"margin": 0.05, "all methods": {"on_each_member's_sign": {"agree": 4, "disagree": 0}, "on_each_pair's_order": {"agree": 5, "disagree": 0, "too_close_to_tell": 1}}, "rev-vdW-DF2 against r²SCAN+rVV10": {"on_each_member's_sign": {"agree": 4, "disagree": 0}, "on_each_pair's_order": {"agree": 5, "disagree": 0, "too_close_to_tell": 1}, "mean_difference": 0.16, "mean_absolute_difference_as_percent_of_the_mean_size": 19.9, "mean_absolute_difference_in_changes_between_members_as_percent_of_their_mean_size": 19.8}, "vdW-DF2 against r²SCAN+rVV10": {"on_each_member's_sign": {"agree": 4, "disagree": 0}, "on_each_pair's_order": {"agree": 5, "disagree": 0, "too_close_to_tell": 1}, "mean_difference": 0.163, "mean_absolute_difference_as_percent_of_the_mean_size": 20.2, "mean_absolute_difference_in_changes_between_members_as_percent_of_their_mean_size": 45.3}}}]}